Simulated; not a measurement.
{"formula": "Sc2NiIr3", "space_group": "R-3m", "property": "plasma frequency and Fermi velocity", "method": {"name": "r²SCAN", "program": "The DFT code and BoltzTraP2 26.3.1", "known_error": "In our tests on 28 metals, its plasma frequencies missed the measured ones by 13% in the median and were mostly too high, most of all in the magnets Fe and FeSn, at 1.7 and 2.6 times the measured."}, "notes": ["BoltzTraP2 interpolated the bands from 595 irreducible k-points. The sums over the Fermi surface are at 300 K, without spin–orbit coupling. The plasma frequency is Drude's, unscreened. All electrons are taken to have one mean free path λ, which isn't calculated. Correlations that make electrons heavier are left out."], "structure": {"cell": {"a": 5.239, "c": 11.904}, "sites": [["Sc", "6c", 0, 0, 0.3738], ["Ni", "3a", 0, 0, 0], ["Ir", "9d", 0.5, 0, 0.5]], "relaxed_in": "r²SCAN", "starting_structure": "a guess, made by putting other elements into a known structure and scaling its cell"}, "values": {"plasma_frequency_eV": 3.85, "rms_fermi_velocity_1e5_m_per_s": 3.48, "resistivity_times_mean_free_path_1e-16_ohm_m2": 12.2, "lowest_plasma_frequency_eV": 3.83, "highest_plasma_frequency_eV": 3.88, "resistivity_times_mean_free_path_along_best_axis_1e-16_ohm_m2": 12.0, "resistivity_times_mean_free_path_along_worst_axis_1e-16_ohm_m2": 12.3}, "ground_state": {"method": "r²SCAN", "program": "dft", "energy_above_hull_meV_per_atom": 8, "magnetic_order": "none"}, "notes_on_the_results": {"notes": ["The plasma frequency is 3.83 eV in the ab plane and 3.88 along c, with a root mean square of 3.85. On their own k-mesh, these sums have 0.73 states per eV and atom at the Fermi level.", "The resistivity times λ is 12.3 × 10⁻¹⁶ Ω m² in the ab plane and 12.0 along c, with a harmonic mean of 12.2."]}, "run_times": {"this_property": ["r²SCAN single point with band energies, 4 runs (6 atoms, 8×8×8 k-mesh): from 17 s (bands at 88 k-points) to 23 s (bands at 320 k-points) on 4 vCPUs (AMD EPYC), summing to 84 s.", "r²SCAN single point with band energies (6 atoms, 8×8×8 k-mesh, bands at 595 k-points): 10 s on 16 vCPUs (AMD EPYC).", "BoltzTraP2, band interpolation and Boltzmann transport, 3 runs (6 atoms, 6 bands): from 5 s (88 irreducible k-points) to 5 s (595 irreducible k-points) on 4 vCPUs (AMD EPYC), summing to 15 s.", "Together these used 9.3 vCPU-minutes."]}}